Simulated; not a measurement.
{"film": "amorphous In–Ga–Zn oxide (In:Ga:Zn = 1:4:1)", "defect": "one H in an oxygen vacancy", "series": "Single H atoms in oxygen vacancies in amorphous In–Ga–Zn oxide (In:Ga:Zn = 1:4:1), from site to site", "method": "Plane-wave PAW DFT in our DFT code, at the one k-point (¼, ¼, ¼) and at the film's own fixed lattice. r²SCAN found the structures, with the middle of a smooth cutoff at 330 eV in the searches and then at 540 eV. HSE06, DD-PBE0 and HISS are single points at those structures, at 510 eV. DD-PBE0 has 1/ε∞ = 0.294 of exact exchange, by the film's calculated ε∞, and HISS is a double range-separated hybrid. An even number of electrons was relaxed without spin, and then tested for a lower magnetic state in r²SCAN, but in the hybrids only at saddles with a narrow gap. \"HSE06, relaxed\" is no single point, but has each structure converged again in HSE06. At each charge DFT relaxed starting structures about the site, and for a full shell that stayed there a learned potential proposed more. The lowest form at the site was taken, which needn't be the lowest in the cell. Where hops were searched, it then settled, step by step, into any lower minimum that it reaches with its electrons kept, either over less than 0.2 eV or, if that minimum is no hop away, by a way no higher than its lowest hop. Values are for the settled form unless they say otherwise. Only forms with the H on metal were searched, and a hydroxyl beside trapped electrons may lie lower. Further electrons count as the defect's if a metal within 4.2 Å of the H has a good share of them, so their trap may be a new bond beside it. Some starts at −1 moved metals or an O by 1 to 3 Å to make room for one, and how fast such a form arises is unknown. The learned potential followed up only the first round of those starts, and only where that gave a new or lower form. A hop moves an O or H by over 1.5 Å to another site, or changes what an H is bonded to. It keeps any trapped electrons at every minimum and saddle on its way, and in r²SCAN has a barrier back of at least 0.15 eV. Its barrier is r²SCAN's highest saddle over the start, with no zero-point energy or correction for images. Where it has several, those within 0.1 eV of that one were tested too, and some lower ones, as where its prefactor is large. Its rate adds the waiting time over any of them that lengthens the wait by a quarter or more in some method. An untested one may still be the slowest. A rate is along that one way, and counts no time in any minimum but the start. A hop's end may fall further. A single hop may be undone, so these aren't the activation energies of diffusion. Climbing-image nudged elastic bands (NEBs) ran towards the likeliest neighbouring minima. A saddle was sought at each hump, and any that converged was relaxed down both sides, until saddles, or NEBs with no hump, joined the two ends, or a few rounds had run. The lowest hops found are given, with each sort of end in turn. Rates are from harmonic transition-state theory with quantum modes and no thermal expansion, times Skodje and Truhlar's tunnelling factor for a parabolic barrier. A prefactor is one saddle's rate divided by exp(−barrier/kT), so it includes the zero-point energy, which the barrier leaves out. Every method's rate has r²SCAN's prefactor, in which any other mode within 15 cm⁻¹ of zero counts as 15. The modes are the whole cell's, at the lower cutoff. Structures and charges are r²SCAN's. In, Ga and Zn count as bonded to O within 2.65, 2.35 and 2.5 Å, and to H within 2.45, 2.2 and 2.25. A bond to O is broken or made if it passes that by 0.15 Å on both sides. Coordinates are in Å from the O, the vacant site, the H or the middle of two H.", "film's_making": "The film is modelled by 8 cubic, periodic and stoichiometric cells of 174 atoms, with no surface and no hydrogen of their own. A learned potential cooled each from a melt, at 10 K/ps from 1,900 to 700 K, at no pressure. r²SCAN relaxed the cells to zero pressure, though a cube keeps a shear stress of about 1 GPa, and aged them: it put a vacancy (neutral, and +2) or a proton at each O, or a hydride beside each metal atom, relaxed, undid that and relaxed again, and kept any form that was over 0.04 eV lower with no O–O or metal–metal bond. A wider search can still find lower ones. A sputtered or ALD film isn't made so, and its structure may differ.", "known_errors": "At 34 sites r²SCAN's search was repeated with twice the effort and another seed. Of their 50 lowest barriers, 37 stayed within 0.05 eV. The rest moved by a median of 24%, and three several-fold, mostly as the defect began in another form. At the full cutoff and with opposite finite differences, 12 hops' r²SCAN prefactors moved by 0.08 of a decade (root mean square; 20%), but the harmonic approximation itself wasn't tested. Converged again in cells eight times as large, in r²SCAN at the lower cutoff, 61 barriers moved by 0.10 eV (root mean square; 12% of their mean), and most where the defect rearranges the film widely. Nine more had saddles whose filled level lay over r²SCAN's conduction edge or within 0.3 eV of it, and at least four of those ionised. Even with their electrons kept at the defect, the nine fell by 25% on average (17% in HSE06 at those structures), and two by over 75%. At the same structures, 31 r²SCAN barriers differed in VASP by 0.05 eV (root mean square; 6%). Against the RPA at the same structures, 36 barriers of defects with H were on average 12% lower in r²SCAN, and 7 to 8% in HSE06 and DD-PBE0, while HISS's scattered by 12%. For 24 of bare vacancies, the root mean square difference was 5% in HSE06 and DD-PBE0, 10% in r²SCAN and 14% in HISS.", "lab_check": "We found no measured barrier or rate that is known to be this defect's, so these values are unchecked. Models of films' anneals and transistors' drift that were built on like calculations have missed their tests against measurements.", "cell": {"atoms": "In12 Ga48 Zn12 O102", "side_Å": 13.08, "film's_density_g/cm³": 5.53}, "site": "cell 6, site 145 (Ga3), an O that was chosen at random, apart from its cell's others", "charges": [{"charge": "+1", "start": {"vacant_O_site_in_the_perfect_film": {"its_metals_(and_how_many_O_each_has)": "Ga at 1.80 Å (4 O), Ga at 1.81 Å (4 O), Ga at 2.03 Å (6 O)", "Bader_charge_e": -1.3, "electron's_potential_energy_over_the_mean_at_O_eV": 0.23}, "hydrogen_is": "H on metal", "hydrogen": [{"nearest_O_Å": 2.593, "its_metals": "Ga at 1.67 Å (3 O), Ga at 1.71 Å (4 O)", "Bader_charge_e": -0.44}]}, "search": "36 relaxations at neighbouring places, 23 NEBs and 21 saddles", "hops": [{"hop": "from H on metal to a hydroxyl", "saddles_on_the_way": 1, "H_moves_Å": [2.22], "film's_change": {"furthest_move": "O by 0.59 Å", "move_over_0.5_Å": "1 O and 1 Ga", "bonds_broken": "1 Ga–O"}, "saddle": {"its_unstable_mode_moves_most": "H", "hydrogen": [{"nearest_O_Å": 1.47, "its_metals": "Ga at 1.87 Å (3 O), Ga at 2.08 Å (3 O)", "Bader_charge_e": 0.02}], "atoms_within_3.5_Å_of_the_moving_H_xyz": "H 0.00 0.00 0.00; O 1.38 0.45 0.22; Ga -0.71 0.96 -1.43; Ga -1.66 -1.24 -0.21; Ga 1.21 2.32 0.47; O -0.08 2.56 -0.78; O -0.55 -2.55 -0.95; O -0.02 -0.10 -2.83; Ga 2.84 -0.64 -0.14; O 0.04 -2.05 2.24; O 2.39 -1.70 -1.61; O -3.23 -0.67 -1.07", "imaginary_wavenumber_cm⁻¹": 1305}, "end": {"hydrogen_is": "a hydroxyl", "hydrogen": [{"nearest_O_Å": 0.974, "next_O_Å": 2.55, "between_those_O_Å": 3.36, "nearest_O's_metals": "Ga at 1.90 Å (4 O), Ga at 1.99 Å (4 O)", "Bader_charge_e": 0.6}], "trapped_electrons": {"of_the_highest_filled_level": "Ga with 3 O has 19% (and gains 0.67 e), Ga with 3 O has 17% (and gains 0.54 e)", "closest_of_those_metals": "Ga–Ga at 2.50 Å, against 3.15 in the perfect film"}}, "end_over_the_start_eV": {"r²SCAN": -0.05, "HSE06": -0.09, "DD-PBE0": -0.05, "HISS": 0.02, "HSE06, relaxed": -0.09}, "barrier_eV": {"r²SCAN": 1.22, "HSE06": 1.3, "DD-PBE0": 1.39, "HISS": 1.61, "HSE06, relaxed": 1.3}, "barrier's_range_across_methods": {"eV": 0.39, "percent_of_their_mean": 28}, "zero-point_change_eV": -0.13, "rates": {"100 °C": {"prefactor_THz": 1500.0, "log10_of_the_rate_per_second": {"r²SCAN": -1.3, "HSE06": -2.4, "DD-PBE0": -3.5, "HISS": -6.6, "HSE06, relaxed": -2.4}, "range_in_decades": 5.2, "H's_rate_over_D's": 4.7}, "250 °C": {"prefactor_THz": 340.0, "log10_of_the_rate_per_second": {"r²SCAN": 2.8, "HSE06": 2.0, "DD-PBE0": 1.2, "HISS": -1.0, "HSE06, relaxed": 2.0}, "range_in_decades": 3.7, "H's_rate_over_D's": 2.4}, "400 °C": {"prefactor_THz": 190.0, "log10_of_the_rate_per_second": {"r²SCAN": 5.1, "HSE06": 4.5, "DD-PBE0": 3.9, "HISS": 2.2, "HSE06, relaxed": 4.5}, "range_in_decades": 2.9, "H's_rate_over_D's": 1.9}}}, {"hop": "from H on metal to a hydroxyl", "saddles_on_the_way": 1, "H_moves_Å": [2.45], "film's_change": {"furthest_move": "Ga by 0.93 Å", "move_over_0.5_Å": "1 Ga", "bonds_broken": "3 Ga–O", "bonds_made": "1 Ga–O"}, "saddle": {"its_unstable_mode_moves_most": "H", "hydrogen": [{"nearest_O_Å": 1.587, "its_metals": "Ga at 1.71 Å (3 O), Ga at 1.86 Å (4 O)", "Bader_charge_e": -0.16}], "atoms_within_3.5_Å_of_the_moving_H_xyz": "H 0.00 0.00 0.00; O 0.24 -1.51 -0.44; Ga -1.45 0.04 0.91; Ga 0.41 1.70 -0.62; O 0.86 0.82 -2.21; O -2.66 0.39 -0.49; O 2.29 1.52 0.47; O -1.87 -1.66 1.50; In 0.42 -2.56 1.36; O 0.73 -1.07 2.74; In -0.18 -2.42 -2.26", "imaginary_wavenumber_cm⁻¹": 1070}, "end": {"hydrogen_is": "a hydroxyl", "hydrogen": [{"nearest_O_Å": 0.971, "next_O_Å": 1.98, "between_those_O_Å": 2.89, "nearest_O's_metals": "In at 2.13 Å (5 O), In at 2.18 Å (6 O)", "Bader_charge_e": 0.6}], "trapped_electrons": {"in_a_bond_whose_level_is_mixed_with_r²SCAN's_highest_valence_state,_or_lies_under_it": "Ga with 3 O (and gains 0.55 e), Ga with 3 O (and gains 0.64 e)", "closest_of_those_metals": "Ga–Ga at 2.54 Å, against 3.15 in the perfect film"}}, "end_over_the_start_eV": {"r²SCAN": -0.35, "HSE06": -0.51, "DD-PBE0": -0.52, "HISS": -0.57, "HSE06, relaxed": -0.51}, "barrier_eV": {"r²SCAN": 1.45, "HSE06": 1.47, "DD-PBE0": 1.52, "HISS": 1.66, "HSE06, relaxed": 1.47}, "barrier's_range_across_methods": {"eV": 0.2, "percent_of_their_mean": 13}, "zero-point_change_eV": -0.07, "rates": {"100 °C": {"prefactor_THz": 190.0, "log10_of_the_rate_per_second": {"r²SCAN": -5.4, "HSE06": -5.6, "DD-PBE0": -6.3, "HISS": -8.1, "HSE06, relaxed": -5.6}, "range_in_decades": 2.8, "H's_rate_over_D's": 2.9}, "250 °C": {"prefactor_THz": 89.0, "log10_of_the_rate_per_second": {"r²SCAN": -0.1, "HSE06": -0.2, "DD-PBE0": -0.7, "HISS": -2.0, "HSE06, relaxed": -0.2}, "range_in_decades": 2.0, "H's_rate_over_D's": 2.0}, "400 °C": {"prefactor_THz": 65.0, "log10_of_the_rate_per_second": {"r²SCAN": 2.9, "HSE06": 2.8, "DD-PBE0": 2.4, "HISS": 1.4, "HSE06, relaxed": 2.8}, "range_in_decades": 1.5, "H's_rate_over_D's": 1.7}}}, {"hop": "H moves among the metals", "saddles_on_the_way": 1, "H_moves_Å": [3.6], "film's_change": {"furthest_move": "Ga by 0.84 Å", "move_over_0.5_Å": "3 Ga and 1 O", "bonds_broken": "2 Ga–O", "bonds_made": "1 In–O and 2 Ga–O"}, "saddle": {"its_unstable_mode_moves_most": "H", "hydrogen": [{"nearest_O_Å": 2.113, "its_metals": "Ga at 1.54 Å (3 O)", "Bader_charge_e": -0.32}], "atoms_within_3.5_Å_of_the_moving_H_xyz": "H 0.00 0.00 0.00; Ga -1.09 0.88 -0.64; O 1.09 0.28 1.79; O -0.93 -0.54 -2.16; Ga 2.10 -0.87 0.86; Ga 0.84 -1.04 -2.16; O 1.61 -1.93 -0.63; O -1.14 2.23 0.66; Ga 0.42 1.99 1.65; O -1.22 -2.79 -0.13; O 2.29 0.19 -2.44; O -2.09 1.85 -1.86; O 2.54 2.21 -0.86", "imaginary_wavenumber_cm⁻¹": 400}, "end": {"hydrogen_is": "H on metal", "hydrogen": [{"nearest_O_Å": 2.413, "its_metals": "Ga at 1.60 Å (3 O), Zn at 1.74 Å (5 O)", "Bader_charge_e": -0.45}]}, "end_over_the_start_eV": {"r²SCAN": 1.69, "HSE06": 1.8, "DD-PBE0": 1.83, "HISS": 1.94, "HSE06, relaxed": 1.8}, "barrier_eV": {"r²SCAN": 2.57, "HSE06": 2.74, "DD-PBE0": 2.8, "HISS": 2.98, "HSE06, relaxed": 2.74}, "barrier's_range_across_methods": {"eV": 0.42, "percent_of_their_mean": 15}, "zero-point_change_eV": -0.09, "rates": {"100 °C": {"prefactor_THz": 300.0, "log10_of_the_rate_per_second": {"r²SCAN": -20.2, "HSE06": -22.5, "DD-PBE0": -23.4, "HISS": -25.8, "HSE06, relaxed": -22.5}, "range_in_decades": 5.7, "H's_rate_over_D's": 1.4}, "250 °C": {"prefactor_THz": 210.0, "log10_of_the_rate_per_second": {"r²SCAN": -10.4, "HSE06": -12.1, "DD-PBE0": -12.7, "HISS": -14.4, "HSE06, relaxed": -12.1}, "range_in_decades": 4.0, "H's_rate_over_D's": 1.3}, "400 °C": {"prefactor_THz": 190.0, "log10_of_the_rate_per_second": {"r²SCAN": -4.9, "HSE06": -6.2, "DD-PBE0": -6.7, "HISS": -8.1, "HSE06, relaxed": -6.2}, "range_in_decades": 3.1, "H's_rate_over_D's": 1.3}}}]}], "note_on_the_runs": "A run of rough relaxations has up to four, with the time of all and the steps of the longest.", "run_times": ["rough r²SCAN relaxations of a search, in our DFT code, 9 runs (174 atoms): 482 to 1,133 s each on 4 vCPUs (AMD EPYC, Intel Xeon).", "rough r²SCAN bands, with their saddles and descents, in our DFT code, 23 runs (174 atoms): 412 to 6,069 s each on 4 vCPUs (AMD EPYC, Intel Xeon).", "r²SCAN saddle search and single point, in our DFT code, 3 runs (174 atoms): 449 to 522 s each on 8 vCPUs (Intel Xeon).", "single points in HSE06, DD-PBE0, HISS, with the search for lower states, in our DFT code, 6 runs (174 atoms): 44 to 55 s each on one H100.", "HSE06 saddle search and single point, in our DFT code, 3 runs (174 atoms): 31 to 38 s each on one H100.", "r²SCAN relaxation and single point, in our DFT code, 3 runs (174 atoms): 198 to 452 s each on 8 vCPUs (AMD EPYC, Intel Xeon).", "HSE06 relaxation and single point, in our DFT code, 3 runs (174 atoms): 27 to 37 s each on one H100.", "the whole cell's rough r²SCAN force constants, by finite differences, in our DFT code, 4 runs (174 atoms): 202 to 252 s each on one H100."]}